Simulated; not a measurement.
{"property": "ideal shear strength", "host": "ZnSe", "host_structure": "zinc-blende", "load": "shear on (1 1 1) along [1 1 -2]", "series": ["Ideal strengths of zinc-blende ZnSe", "The ideal strength of zinc-blende crystals in shear on (1 1 1) along [1 1 -2]"], "definition": "The crystal's (1 1 1) planes, whose normal is z, are sheared evenly towards [1 1 -2], which is x, with its atoms and the other five stresses relaxed. The ideal strength is the first peak of the true stress against the engineering strain, along a path that keeps the cell's periodicity and the symmetry that the load leaves. It is an upper bound for a crystal with no defects, and real ones usually fail far below it.", "method": "r²SCAN, PBEsol and RPBE each relaxed the crystal and followed its own path, in VASP 6.6.1 (a patched build), in a cell of 2 atoms with 5,832 k-points and Gaussian smearing of 0.1 eV. All values are from plane waves to 600 eV and the PAW datasets Zn_GW and Se_GW. Stresses were corrected for the basis's Pulay stress. An optimiser of ours relaxed whatever the load's symmetry leaves free, until what was left should change the stress by about 1% or 0.02 GPa, though a point, even the peak, can be some 6% high where the crystal is about to give way. The highest point was then nudged, within that symmetry, and relaxed again more tightly. A fall of under 2% or 0.03 GPa isn't counted as a peak. The peak is the highest calculated point, so its strain can be off by half a step, and its stress can be about 2% low. HSE06 is a single point at r²SCAN's peak, on 125 k-points. Its stress is the slope of its energy along that path, with r²SCAN's change to the finer mesh added, so it only estimates its own peak. The runs had no spin, and at the highest stress a start from parallel moments found no lower state. r²SCAN's path was tested near its highest stress, and further back if it was unstable there. The test took the phonons by finite displacements (Phonopy), at the 16 wavevectors of a supercell of 32 atoms with 81 k-points, and long waves in every direction from the elastic constants under that stress. It misses instabilities at other wavevectors, and any that has healed by that strain. Wavevectors are in the conventional cell's reciprocal vectors. Gaps are those on the k-mesh. There is no spin–orbit coupling, zero-point motion or temperature.", "known_errors": "On the cases calculated so far, the main method missed its check against published measurements, most of them taken from abstracts or at second hand: a crystal's lowest limit in shear differed from the stress at an indenter's first pop-in by 38% (1.9 GPa) at the median of 22 crystals, and was the higher in 12, and the order was right in 83% of the pairs whose measurements differ by over 30%. In a sample of cases, a finer k-mesh with less smearing moved most peaks by under 1%, but several metals' by up to 7%. Where a curve pauses, the mesh can also decide whether that pause counts as the first peak, and so change the value severalfold. Single points in a second code, our DFT code, on the same structures gave most peak stresses within 2%, and all over 1 GPa within 6%. Where PBEsol's peak was estimated in the same way as HSE06's, as a test, it missed that functional's own by 1% at the median, but by over 10% in a few cases.", "doubts": ["Some of these results are doubtful; see the notes after them."], "peak_stress_GPa": {"r2SCAN": 5.17, "PBEsol": 4.39, "RPBE": 4.5, "HSE06": 5.18}, "agreement": "The methods span 0.79 GPa, or 16% of their mean size.", "strain_at_the_peak_percent": {"r2SCAN": 56.0, "PBEsol": 49.0, "RPBE": 49.0}, "how_the_path_ends": {"r2SCAN, PBEsol and RPBE": "The stress passes through a smooth peak."}, "earlier_instability": "In r²SCAN no tested phonon or long wave is clearly unstable at a strain of 49.0%, where the stress is 96% of its highest.", "peak_stress_over_modulus_under_this_load_r2SCAN": 0.224, "unstrained_crystal": {"space_group": "F-43m (216)", "conventional_cell_to_which_the_indices_refer": {"r2SCAN": {"a_ang": 5.668}, "PBEsol": {"a_ang": 5.637}, "RPBE": {"a_ang": 5.811}}, "modulus_under_this_load_from_the_elastic_constants_r2SCAN_GPa": 23.1, "the_same_from_a_parabola_through_the_path's_first_three_points_r2SCAN_GPa": 22.2, "structure_r2SCAN": {"cell_ang": [[-1.157, 2.004, 3.272], [-1.157, -2.004, 3.272], [2.314, 0.0, 3.272]], "atoms_ang": ["Zn 0.000 0.000 0.000", "Se 0.000 0.000 2.454"]}}, "path_r2SCAN": {"columns": ["strain_percent", "stress_GPa", "energy_meV_per_atom", "volume_change_percent", "strain_along_z_percent", "the_Zn–Se_bond_that_stretches_most_ang", "gap_eV"], "rows": ["0.0 | 0.0 | 0.0 | 0.0 | 0.0 | 2.454 | 1.85", "1.4 | 0.31 | 0.3 | 0.0 | 0.0 | 2.454 | 1.82", "3.5 | 0.76 | 1.9 | 0.0 | 0.0 | 2.456 | 1.77", "7.0 | 1.41 | 7.4 | -0.1 | 0.0 | 2.458 | 1.7", "10.5 | 1.98 | 16.0 | -0.3 | 0.0 | 2.462 | 1.63", "14.0 | 2.45 | 27.4 | -0.5 | -0.1 | 2.468 | 1.57", "17.5 | 2.85 | 41.1 | -0.9 | -0.2 | 2.475 | 1.52", "21.0 | 3.19 | 56.8 | -1.3 | -0.3 | 2.482 | 1.48", "24.5 | 3.48 | 74.2 | -1.8 | -0.6 | 2.491 | 1.44", "28.0 | 3.72 | 93.0 | -2.3 | -1.0 | 2.502 | 1.4", "31.5 | 3.94 | 112.9 | -3.0 | -1.2 | 2.513 | 1.36", "35.0 | 4.15 | 133.9 | -3.7 | -1.6 | 2.524 | 1.27", "38.5 | 4.36 | 156.0 | -4.4 | -2.0 | 2.538 | 1.07", "42.0 | 4.57 | 178.7 | -5.1 | -2.3 | 2.553 | 0.87", "45.5 | 4.78 | 202.2 | -5.9 | -2.5 | 2.572 | 0.69", "49.0 | 4.98 | 226.2 | -6.6 | -2.8 | 2.593 | 0.52", "52.5 | 5.1 | 250.4 | -7.5 | -3.0 | 2.613 | 0.34", "56.0 | 5.17 | 274.3 | -8.4 | -3.2 | 2.632 | 0.18", "59.5 | 5.11 | 297.3 | -9.4 | -3.4 | 2.649 | 0.0"]}, "tests_of_stability_r2SCAN": {"columns": ["strain_percent", "lowest_phonon", "stiffness_of_the_softest_long_wave_GPa"], "rows": ["49.0 | 1.23 THz at q = (1, 0, 0) | 4.6"]}, "path_PBEsol_strain_percent_and_stress_GPa": "0.0 0.0; 1.4 0.29; 3.5 0.73; 7.0 1.36; 10.5 1.91; 14.0 2.37; 17.5 2.75; 21.0 3.07; 24.5 3.32; 28.0 3.54; 31.5 3.72; 35.0 3.89; 38.5 4.05; 42.0 4.2; 45.5 4.35; 49.0 4.39; 52.5 4.38; 56.0 4.17", "path_RPBE_strain_percent_and_stress_GPa": "0.0 0.0; 1.4 0.28; 3.5 0.68; 7.0 1.28; 10.5 1.81; 14.0 2.26; 17.5 2.65; 21.0 2.97; 24.5 3.25; 28.0 3.49; 31.5 3.69; 35.0 3.88; 38.5 4.05; 42.0 4.21; 45.5 4.36; 49.0 4.5; 52.5 4.45", "at_the_highest_stress_r2SCAN": {"space_group": "Cm (8)", "stresses_xx_yy_zz_yz_xz_xy_GPa_tension_positive": [0.0, 0.0, 0.0, 0.0, 5.17, 0.0], "bonds_in_the_cell_with_their_lengths_unstrained_and_here_ang": ["2 Zn–Se: 2.45 to 2.63", "2 Zn–Se: 2.45 to 2.43"], "structure": {"cell_ang": [[0.777, 2.08, 3.167], [0.777, -2.08, 3.167], [3.943, 0.0, 3.167]], "atoms_ang": ["Zn -0.070 0.000 0.111", "Se 1.444 0.000 2.264"]}}, "gaps_there_on_HSE06's_mesh_eV": {"HSE06": 1.12, "r2SCAN": 0.67}, "notes_on_the_results": {"doubts": ["The peak is far out, so a distortion that the path forbids may well set in much earlier."]}, "run_times": ["r²SCAN relaxation of the crystal, in VASP (2 atoms): 161 s on 16 vCPUs (AMD EPYC).", "r²SCAN relaxations along the path, in VASP, 6 runs (2 atoms): 1,082 to 2,595 s each on 16 vCPUs (AMD EPYC, Intel Xeon).", "r²SCAN single point at the peak, and a trial of moments, in VASP (2 atoms): 732 s on 16 vCPUs (AMD EPYC).", "HSE06 single point at the peak, in VASP (2 atoms): 296 s on 32 vCPUs (AMD EPYC).", "r²SCAN single point at the peak, in VASP (2 atoms): 29 s on 16 vCPUs (AMD EPYC).", "r²SCAN phonons and stiffness of the unstrained crystal, in VASP (32 atoms): 2,553 s on 32 vCPUs (AMD EPYC).", "r²SCAN phonons and stiffness of the strained crystal, in VASP (32 atoms): 7,823 s on 32 vCPUs (AMD EPYC).", "PBEsol relaxation of the crystal, in VASP (2 atoms): 54 s on 16 vCPUs (AMD EPYC).", "PBEsol relaxations along the path, in VASP, 2 runs (2 atoms): 204 to 1,253 s each on 16 vCPUs (AMD EPYC).", "RPBE relaxation of the crystal, in VASP (2 atoms): 46 s on 16 vCPUs (Intel Xeon).", "RPBE relaxations along the path, in VASP, 3 runs (2 atoms): 706 to 1,381 s each on 16 vCPUs (AMD EPYC)."]}